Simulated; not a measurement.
{"series": "NbSi2 (C40) with any excess held in solution", "what_changes": "the composition", "about": "These values are gathered from the members' own records, and the series may have further members that aren't given here. A pair of members is compared in the methods that have both. The methods disagree on it if two put it in opposite orders, each by more than any stated margin, and it's otherwise too close to tell if one is within that margin. Signs are counted likewise. A percentage is null where the mean size is within the margin. Agreement between methods doesn't show that they're right.", "quantities": [{"quantity": "the activation energy for carrying Nb through the bulk, in the direction where it's least, in eV", "methods_and_checks": ["Plane-wave DFT, on the structures of each member's meta-GGA, which began from a learned potential's search. PBEsol and RPBE are single points. An activation energy is the slope of the net transport's Arrhenius plot at 300 °C, with dilute defects in equilibrium, and includes their formation. In a compound a tracer's can be lower. This method missed its lab check. The main method differed from the measured values of 12 energies of vacancies' formation and migration by 12% on average; 5 elements' activation energies of self-diffusion by 3% on average; 5 elements' diffusion coefficients at high temperatures by a factor of 6.9 on average (all too low); 7 tracers' activation energies in compounds by 27% on average (5 too high); and 4 tracers' diffusion coefficients in compounds by a factor of 110 on average (all too low). Those are in Al, Co, Cu, Mo, MoSi2, Ni2Si, Ni3Al, NiAl, TiAl and W, and we found no firm value for Ru, Rh or Ir. Only the compounds' tracers were outside our limits. Compounds were taken as exactly stoichiometric, though a slight excess of one element can move their energies by more than these misses."], "members": [{"member": "0.2 at.% more Si", "note": "For the Si antisite with a vacancy: The potential's search left paths untried or unsettled that might be lower.", "r²SCAN": 3.98, "PBEsol": 4.23, "RPBE": 3.73}, {"member": "stoichiometric", "r²SCAN": 6.08, "PBEsol": 6.05, "RPBE": 5.64}, {"member": "0.2 at.% more Nb", "r²SCAN": 1.66, "PBEsol": 1.61, "RPBE": 1.58}], "agreement": {"margin": 0.05, "all methods": {"on_each_member's_sign": {"agree": 3, "disagree": 0}, "on_each_pair's_order": {"agree": 3, "disagree": 0}}, "PBEsol against r²SCAN": {"on_each_member's_sign": {"agree": 3, "disagree": 0}, "on_each_pair's_order": {"agree": 3, "disagree": 0}, "mean_difference": 0.0567, "mean_absolute_difference_as_percent_of_the_mean_size": 2.8, "mean_absolute_difference_in_changes_between_members_as_percent_of_their_mean_size": 6.8}, "RPBE against r²SCAN": {"on_each_member's_sign": {"agree": 3, "disagree": 0}, "on_each_pair's_order": {"agree": 3, "disagree": 0}, "mean_difference": -0.257, "mean_absolute_difference_as_percent_of_the_mean_size": 6.6, "mean_absolute_difference_in_changes_between_members_as_percent_of_their_mean_size": 8.1}}}, {"quantity": "the activation energy for carrying Si through the bulk, in the direction where it's least, in eV", "methods_and_checks": ["Plane-wave DFT, on the structures of each member's meta-GGA, which began from a learned potential's search. PBEsol and RPBE are single points. An activation energy is the slope of the net transport's Arrhenius plot at 300 °C, with dilute defects in equilibrium, and includes their formation. In a compound a tracer's can be lower. This method missed its lab check. The main method differed from the measured values of 12 energies of vacancies' formation and migration by 12% on average; 5 elements' activation energies of self-diffusion by 3% on average; 5 elements' diffusion coefficients at high temperatures by a factor of 6.9 on average (all too low); 7 tracers' activation energies in compounds by 27% on average (5 too high); and 4 tracers' diffusion coefficients in compounds by a factor of 110 on average (all too low). Those are in Al, Co, Cu, Mo, MoSi2, Ni2Si, Ni3Al, NiAl, TiAl and W, and we found no firm value for Ru, Rh or Ir. Only the compounds' tracers were outside our limits. Compounds were taken as exactly stoichiometric, though a slight excess of one element can move their energies by more than these misses."], "members": [{"member": "0.2 at.% more Si", "note": "For the Si antisite with a vacancy: The potential's search left paths untried or unsettled that might be lower.", "r²SCAN": 2.64, "PBEsol": 2.79, "RPBE": 2.68}, {"member": "stoichiometric", "r²SCAN": 2.9, "PBEsol": 3.04, "RPBE": 2.69}, {"member": "0.2 at.% more Nb", "r²SCAN": 1.66, "PBEsol": 1.61, "RPBE": 1.6}], "agreement": {"margin": 0.05, "all methods": {"on_each_member's_sign": {"agree": 3, "disagree": 0}, "on_each_pair's_order": {"agree": 2, "disagree": 0, "too_close_to_tell": 1}}, "PBEsol against r²SCAN": {"on_each_member's_sign": {"agree": 3, "disagree": 0}, "on_each_pair's_order": {"agree": 3, "disagree": 0}, "mean_difference": 0.08, "mean_absolute_difference_as_percent_of_the_mean_size": 4.7, "mean_absolute_difference_in_changes_between_members_as_percent_of_their_mean_size": 16.1}, "RPBE against r²SCAN": {"on_each_member's_sign": {"agree": 3, "disagree": 0}, "on_each_pair's_order": {"agree": 2, "disagree": 0, "too_close_to_tell": 1}, "mean_difference": -0.0767, "mean_absolute_difference_as_percent_of_the_mean_size": 4.3, "mean_absolute_difference_in_changes_between_members_as_percent_of_their_mean_size": 20.2}}}, {"quantity": "the activation energy for carrying whole formula units through the bulk, in the direction where it's least, in eV", "methods_and_checks": ["Plane-wave DFT, on the structures of each member's meta-GGA, which began from a learned potential's search. PBEsol and RPBE are single points. An activation energy is the slope of the net transport's Arrhenius plot at 300 °C, with dilute defects in equilibrium, and includes their formation. In a compound a tracer's can be lower. This method missed its lab check. The main method differed from the measured values of 12 energies of vacancies' formation and migration by 12% on average; 5 elements' activation energies of self-diffusion by 3% on average; 5 elements' diffusion coefficients at high temperatures by a factor of 6.9 on average (all too low); 7 tracers' activation energies in compounds by 27% on average (5 too high); and 4 tracers' diffusion coefficients in compounds by a factor of 110 on average (all too low). Those are in Al, Co, Cu, Mo, MoSi2, Ni2Si, Ni3Al, NiAl, TiAl and W, and we found no firm value for Ru, Rh or Ir. Only the compounds' tracers were outside our limits. Compounds were taken as exactly stoichiometric, though a slight excess of one element can move their energies by more than these misses."], "members": [{"member": "0.2 at.% more Si", "note": "For the Si antisite with a vacancy: The potential's search left paths untried or unsettled that might be lower.", "r²SCAN": 3.98, "PBEsol": 4.23, "RPBE": 3.73}, {"member": "stoichiometric", "r²SCAN": 6.08, "PBEsol": 6.05, "RPBE": 5.64}, {"member": "0.2 at.% more Nb", "r²SCAN": 2.16, "PBEsol": 2.14, "RPBE": 1.96}], "agreement": {"margin": 0.05, "all methods": {"on_each_member's_sign": {"agree": 3, "disagree": 0}, "on_each_pair's_order": {"agree": 3, "disagree": 0}}, "PBEsol against r²SCAN": {"on_each_member's_sign": {"agree": 3, "disagree": 0}, "on_each_pair's_order": {"agree": 3, "disagree": 0}, "mean_difference": 0.0667, "mean_absolute_difference_as_percent_of_the_mean_size": 2.5, "mean_absolute_difference_in_changes_between_members_as_percent_of_their_mean_size": 7.1}, "RPBE against r²SCAN": {"on_each_member's_sign": {"agree": 3, "disagree": 0}, "on_each_pair's_order": {"agree": 3, "disagree": 0}, "mean_difference": -0.297, "mean_absolute_difference_as_percent_of_the_mean_size": 7.3, "mean_absolute_difference_in_changes_between_members_as_percent_of_their_mean_size": 6.1}}}]}